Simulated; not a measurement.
{"formula": "TmH2Br", "space_group": "R-3m", "property": "Bader charges", "method": {"name": "r²SCAN+rVV10, with Bader's analysis of the density", "program": "our DFT code", "known_error": "In our tests on ten compounds of lanthanides with 4f in the core, our DFT code's charge on the lanthanide was 0.03 to 0.08 e higher than VASP's, and no other element's differed by more."}, "notes": ["A Bader charge is not an oxidation state: in a salt it's usually smaller, and in an alloy it also counts how the atoms share the space.", "Our own script averages the atoms' charges, and gives any maximum of the density on a bond between two like atoms of a non-metal or metalloid to those atoms.", "The remaining notes are on the crystal's structure and ground state.", "Tm is calculated as trivalent, with its 4f electrons held in the core, so their moment and levels are left out. Its PAW file is pslibrary's, regenerated with an added f projector that was set by agreement with VASP.", "Tm's empty 4f level may really lie below the conduction band, and narrow the gap.", "The gap in r²SCAN+rVV10 is usually too narrow, unless a real 4f level lies inside it."], "structure": {"cell": {"a": 3.662, "c": 30.516}, "sites": [["Tm", "6c", 0, 0, 0.1157], ["H", "6c", 0, 0, 0.1863], ["H", "6c", 0, 0, 0.4552], ["Br", "6c", 0, 0, 0.2805]], "relaxed_in": "r²SCAN+rVV10", "starting_structure": "a guess, made by putting other elements into another crystal's structure, and relaxing or resizing it with learned potentials"}, "values": {"mean_charges_e": {"Tm": 1.93, "H": -0.64, "Br": -0.65}, "mean_basin_volumes_Å3": {"Tm": 13.4, "H": 7.2, "Br": 31.2}}, "ground_state": {"method": "r²SCAN+rVV10", "program": "our DFT code", "energy_above_hull_meV_per_atom": 0, "magnetic_order_without_4f_moments": "none"}, "run_times": {"this_property": ["Our DFT code, r²SCAN+rVV10 single point with Bader charges (8 atoms, 432 k-points): 15 s on 4 vCPUs (Intel Xeon)."]}}